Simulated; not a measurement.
{"material": "I-42d AgGaS₂(101) on Fd-3m MgAl₂O₄(100)", "family": "junctions of semiconductors and insulators", "design": {"substrate": "MgAl2O4", "film": "AgGaS2", "fit": 1}, "method": "One abrupt interface between two stoichiometric slabs in vacuum, at 0 K, with the film strained to the substrate. Indices are on the axes of each space group's standard setting. Each crystal was relaxed beforehand in r²SCAN+rVV10 in VASP. The learned potential PET-MAD ranked its faces and endings, and with D3 chose the arrangement, and but for magnetic metals and some other magnets set the film's thinning and inner displacements and each slab's far face, which DFT holds as they are. r²SCAN+rVV10 in our DFT code (PAW, 480 eV, dipole correction) relaxed up to 6 Å on each side of the interface, and the same atoms of each slab alone, for up to three pairs of endings. The values are those of the pair with the highest work of separation less the cost of its two cuts, which is the potential's. That pair's bare substrate is then looked up in a table, made once beforehand, of the slabs that this library's calculations relaxed for the same cut of that face. The lowest in the same cell and on the same k-mesh is taken, unless one on another mesh, or in a smaller cell that tiles this one, is clearly lower. Any with more paired anions is passed over. The table's slab is run as it stands, in this cell and on this k-mesh, and here it's 0.78 J/m² lower than the search's own. So the work of separation, the substrate's bare levels and the dipole are that slab's. The bare film is the search's own, and may not be its lowest. The field that carries the joined cell's band edges to the interface is still fitted with the search's own slab. Band edges are those of the unstrained bulk crystals in HSE06, plus any spin–orbit shift, lined up by the atoms' potentials in each slab's middle, and followed to the interface along any field there. The spin–orbit shifts of AgGaS₂ are from r²SCAN in VASP.", "check_against_measurements": {"summary": "The valence offsets were compared with published measurements on 103 pairs, whatever face was measured, and the conduction offsets on 40, many of them derived from measured gaps. They were 0.91 and 0.93 eV off (root mean square). Half of the valence offsets were within 0.38 eV, but 19 missed by over 1 eV, and the worst by 3.9 eV. Sorted afterwards, those with a face that is said to be made neutral by a partly filled plane, or with a warning of a field, did no better than predicting no change, and those with a gap of over 6 eV were about 1.2 eV off. The work and the dipole are unchecked. About a fifth of the library was added after this comparison: most of its magnets, ordered alloys and semimetals, every crystal of over 24 atoms, and those with Pr, Nd or a noble gas.", "properties": {"valence offset": {"bar": "missed, with a mean error in a change of 0.92 eV, against a bar of 0.35 and 1.76 for predicting no change", "least_change_taken_as_resolved": "0.95 eV"}, "conduction offset": {"bar": "missed, with a mean error in a change of 0.70 eV, against a bar of 0.35 and 1.42 for predicting no change", "least_change_taken_as_resolved": "0.95 eV"}}}, "known_limit": "Our DFT code often warns that a k-mesh, which is shifted off Γ, lacks the crystal's symmetry. For 107 bulk crystals with that warning, the HSE06 gaps were within 0.1 eV of VASP's. Its effect on the slabs is untested.", "warnings": ["Nothing tests how far the two crystals would react in time, or whether this interface could be grown. Other faces, endings or oxygen contents can give very different values."], "caution": "Some of these results are doubtful; see the notes after them.", "substrate": {"formula": "MgAl2O4", "space_group": "Fd-3m", "lattice_lengths_A": [8.062, 8.062, 8.062], "face": "(100)", "cells_in_the_ending": 1, "outer_planes_before_relaxing": "AlO₂, Mg at 1.1 Å, Al₂O₄ at 2.1 Å (the cut goes through a plane of Al₂O₄, and leaves it partly filled, with AlO₂)", "on_the_relaxed_bare_face": "each element's outermost atom lies at a depth of 0.0 Å for O, 1.0 Å for Al and 1.2 Å for Mg", "hse06_gap_eV": 7.27, "r2scan_rvv10_gap_without_spin_orbit_coupling_eV": 6.22, "spin_orbit_coupling_included": false, "bare_ionisation_energy_eV": 8.99, "bare_electron_affinity_eV": 1.72}, "film": {"formula": "AgGaS2", "space_group": "I-42d", "lattice_lengths_A": [5.735, 5.735, 10.313], "face": "(101)", "cells_in_the_ending": 1, "outer_planes_before_relaxing": "S, Ga at 0.4 Å, S at 1.1 Å, Ga at 1.7 Å", "on_the_relaxed_bare_face": "each element's outermost atom lies at a depth of 0.0 Å for S, 1.0 Å for Ga and 3.0 Å for Ag", "note": "The lattice lengths are the unstrained crystal's, and the bare levels the strained film's.", "hse06_gap_eV": 2.27, "r2scan_rvv10_gap_without_spin_orbit_coupling_eV": 1.56, "spin_orbit_coupling_included": true, "bare_ionisation_energy_eV": 6.51, "bare_electron_affinity_eV": 4.24}, "fit": "2 cells of AgGaS₂(101) on 2 of MgAl₂O₄(100), with [010] along [011], in 65.0 Å² and 206 atoms; the film is strained by −0.6% and −3.4% in the plane and +2.0% along its normal", "values": {"valence_offset_eV": null, "conduction_offset_eV": null, "work_of_separation_J_per_m2": null, "shortest_distance_across_A": null, "interface_dipole_eV": null, "alignment": null}, "standard_errors": {}, "definitions": {"valence_offset_eV": "The film's valence edge less the substrate's.", "conduction_offset_eV": "The film's conduction edge less the substrate's.", "work_of_separation_J_per_m2": "The energy to part the interface into two relaxed slabs, with the film still strained.", "shortest_distance_across_A": "The shortest distance between an atom of the substrate and one of the film.", "interface_dipole_eV": "How far joining raises the film's levels against the substrate's, from where a common vacuum level puts them."}, "search": ["MgAl₂O₄ ends, before relaxing and in one cell of its face, in AlO₂, Mg at 1.1 Å, Al₂O₄ at 2.1 Å (the cut goes through a plane of Al₂O₄, and leaves it partly filled, with AlO₂)", "AgGaS₂ ends, before relaxing and in one cell of its face, in S, Ga at 0.4 Å, S at 1.1 Å, Ga at 1.7 Å"], "other_endings": null, "bonding": null, "structure": {"cell_A": [[5.7, 0.0, 0.0], [0.0, 11.401, 0.0], [0.0, 0.0, 57.6]], "symbols": "O Al O Mg O O Al Al O O Mg O O Al Al O O Mg O O Al Al O O Mg O O Al Al O O Mg O O Al Al O O Mg O O Al Al O O Mg O O Al Al O O Mg O O Al Al O O Mg O Al O O Al O Mg O O Al Al O O Mg O O Al Al O O Mg O O Al Al O O Mg O O Al Al O O Mg O O Al Al O O Mg O O Al Al O O Mg O O Al Al O O Mg O O Al Al O O Mg O Al O Ag S Ag S Ga S Ga S Ag S Ag S Ga S Ga S Ag S Ag S Ga S Ga S Ag S Ag S Ga S Ga S Ag S Ag S Ga S Ga S Ag S Ag S Ga S Ga S Ag S Ag S Ga S Ga S Ag S Ag S Ga S Ga S Ag S Ag S Ga S Ga S Ag S Ag S Ga S Ga S", "substrate_atoms": 126, "positions_from_the_learned_potential_A": [[1.28, 3.2, 6.77], [5.66, 3.94, 7.4], [4.09, 4.57, 7.31], [2.75, 3.1, 7.94], [5.61, 1.12, 9.01], [0.09, 4.37, 9.14], [4.18, 11.31, 9.05], [1.35, 0.05, 9.37], [2.71, 4.44, 9.39], [2.79, 1.27, 9.12], [0.01, 2.7, 10.18], [1.56, 0.08, 11.18], [4.09, 0.01, 11.06], [2.87, 1.45, 11.2], [2.83, 4.28, 11.22], [4.12, 2.85, 11.3], [1.57, 2.84, 11.33], [5.64, 11.4, 12.23], [2.85, 4.12, 13.12], [2.85, 1.58, 13.12], [1.43, 2.85, 13.22], [4.28, 2.85, 13.22], [0.0, 1.58, 13.33], [5.7, 4.12, 13.33], [2.85, -0.0, 14.23], [4.43, 2.85, 15.13], [1.27, 2.85, 15.13], [-0.0, 4.28, 15.24], [-0.0, 1.43, 15.24], [1.27, -0.0, 15.35], [4.43, -0.0, 15.35], [2.85, 2.85, 16.25], [5.7, 1.27, 17.15], [5.7, 4.43, 17.15], [4.28, -0.0, 17.26], [1.43, -0.0, 17.26], [2.85, 4.43, 17.36], [2.85, 1.27, 17.36], [5.7, 2.85, 18.26], [1.58, -0.0, 19.16], [4.12, -0.0, 19.16], [2.85, 1.43, 19.27], [2.85, 4.28, 19.27], [4.12, 2.85, 19.38], [1.58, 2.85, 19.38], [0.02, 11.38, 20.33], [2.84, 4.14, 21.17], [2.89, 1.57, 21.2], [1.43, 2.89, 21.29], [4.29, 2.85, 21.28], [0.07, 1.59, 21.42], [5.68, 4.12, 21.39], [3.15, 0.02, 22.41], [4.41, 2.81, 23.2], [1.25, 3.02, 23.19], [5.56, 4.29, 23.36], [0.1, 1.51, 23.35], [2.05, 0.67, 23.9], [4.91, 11.33, 23.32], [2.81, 2.45, 24.17], [5.66, 4.38, 25.27], [1.24, 0.1, 25.39], [0.06, 1.47, 25.23], [1.28, 8.9, 6.77], [5.66, 9.64, 7.4], [4.09, 10.27, 7.31], [2.75, 8.8, 7.94], [5.61, 6.82, 9.01], [0.09, 10.07, 9.14], [4.18, 5.61, 9.05], [1.35, 5.75, 9.37], [2.71, 10.14, 9.39], [2.79, 6.97, 9.12], [0.01, 8.4, 10.18], [1.56, 5.78, 11.18], [4.09, 5.71, 11.06], [2.87, 7.15, 11.2], [2.83, 9.98, 11.22], [4.12, 8.55, 11.3], [1.57, 8.54, 11.33], [5.64, 5.7, 12.23], [2.85, 9.82, 13.12], [2.85, 7.28, 13.12], [1.43, 8.55, 13.22], [4.28, 8.55, 13.22], [0.0, 7.28, 13.33], [5.7, 9.82, 13.33], [2.85, 5.7, 14.23], [4.43, 8.55, 15.13], [1.27, 8.55, 15.13], [-0.0, 9.98, 15.24], [-0.0, 7.13, 15.24], [1.27, 5.7, 15.35], [4.43, 5.7, 15.35], [2.85, 8.55, 16.25], [5.7, 6.97, 17.15], [5.7, 10.13, 17.15], [4.28, 5.7, 17.26], [1.43, 5.7, 17.26], [2.85, 10.13, 17.36], [2.85, 6.97, 17.36], [5.7, 8.55, 18.26], [1.58, 5.7, 19.16], [4.12, 5.7, 19.16], [2.85, 7.13, 19.27], [2.85, 9.98, 19.27], [4.12, 8.55, 19.38], [1.58, 8.55, 19.38], [5.69, 5.64, 20.23], [2.85, 9.84, 21.24], [2.83, 7.26, 21.15], [1.42, 8.51, 21.25], [4.24, 8.54, 21.27], [5.63, 7.25, 21.27], [0.02, 9.75, 21.42], [2.79, 5.71, 22.33], [4.36, 8.46, 23.29], [1.24, 8.29, 23.08], [5.7, 9.73, 23.39], [5.59, 7.01, 23.07], [1.2, 5.71, 23.54], [4.42, 5.7, 23.31], [2.57, 8.55, 24.51], [1.03, 9.88, 24.87], [1.39, 5.49, 25.32], [2.15, 7.0, 25.75], [0.64, 3.6, 50.36], [2.44, 5.03, 50.83], [3.52, 0.63, 49.65], [4.6, 2.81, 48.98], [3.19, 4.63, 48.77], [1.65, 0.66, 48.02], [0.43, 2.45, 47.32], [1.86, 4.16, 46.95], [3.17, 0.3, 46.04], [4.93, 2.04, 45.44], [3.19, 3.78, 44.85], [1.84, 11.32, 43.95], [0.41, 1.62, 43.54], [1.66, 3.38, 42.88], [0.41, 5.15, 42.23], [4.69, 1.15, 41.82], [3.19, 2.99, 40.92], [4.93, 4.73, 40.33], [0.34, 0.77, 39.74], [1.84, 2.61, 38.83], [0.41, 4.31, 38.42], [4.51, 0.38, 37.77], [3.26, 2.14, 37.12], [4.69, 3.84, 36.71], [0.34, 11.38, 35.8], [2.08, 1.72, 35.21], [0.34, 3.46, 34.62], [4.69, 11.0, 33.72], [3.26, 1.3, 33.31], [4.51, 3.07, 32.66], [3.26, 4.83, 32.01], [1.88, 0.82, 31.57], [0.29, 2.59, 30.66], [2.15, 4.34, 30.08], [3.24, 0.63, 29.32], [4.95, 2.48, 28.36], [3.59, 4.26, 28.34], [1.52, 0.2, 27.59], [0.24, 2.9, 26.38], [2.47, 3.69, 26.33], [3.49, 9.3, 50.36], [5.29, 10.73, 50.83], [0.66, 6.33, 49.65], [1.75, 8.51, 48.98], [0.34, 10.33, 48.77], [4.5, 6.36, 48.02], [3.28, 8.15, 47.32], [4.71, 9.86, 46.95], [0.32, 6.0, 46.04], [2.08, 7.74, 45.44], [0.34, 9.48, 44.85], [4.69, 5.62, 43.95], [3.26, 7.32, 43.54], [4.51, 9.08, 42.88], [3.26, 10.85, 42.23], [1.84, 6.85, 41.82], [0.34, 8.69, 40.92], [2.08, 10.43, 40.33], [3.19, 6.47, 39.74], [4.69, 8.31, 38.83], [3.26, 10.01, 38.42], [1.66, 6.08, 37.77], [0.41, 7.84, 37.12], [1.84, 9.54, 36.71], [3.19, 5.68, 35.8], [4.93, 7.42, 35.21], [3.19, 9.16, 34.62], [1.84, 5.3, 33.72], [0.41, 7.0, 33.31], [1.66, 8.77, 32.66], [0.41, 10.53, 32.01], [4.6, 6.61, 31.66], [3.25, 8.57, 30.69], [4.89, 10.3, 30.09], [0.43, 6.11, 29.81], [1.61, 8.12, 28.85], [0.24, 9.79, 28.09], [4.68, 6.07, 27.72], [3.11, 7.6, 27.28], [4.24, 9.41, 26.58]], "relaxed_positions_A": [[1.28, 3.2, 6.77], [5.66, 3.94, 7.4], [4.09, 4.57, 7.31], [2.75, 3.1, 7.94], [5.61, 1.12, 9.01], [0.09, 4.37, 9.14], [4.18, 11.31, 9.05], [1.35, 0.05, 9.37], [2.71, 4.44, 9.39], [2.79, 1.27, 9.12], [0.01, 2.7, 10.18], [1.56, 0.08, 11.18], [4.09, 0.01, 11.06], [2.87, 1.45, 11.2], [2.83, 4.28, 11.22], [4.12, 2.85, 11.3], [1.57, 2.84, 11.33], [5.64, 11.4, 12.23], [2.85, 4.12, 13.12], [2.85, 1.58, 13.12], [1.43, 2.85, 13.22], [4.28, 2.85, 13.22], [0.0, 1.58, 13.33], [5.7, 4.12, 13.33], [2.85, 0.0, 14.23], [4.43, 2.85, 15.13], [1.27, 2.85, 15.13], [0.0, 4.28, 15.24], [0.0, 1.43, 15.24], [1.27, 0.0, 15.35], [4.43, 0.0, 15.35], [2.85, 2.85, 16.25], [5.7, 1.27, 17.15], [5.7, 4.43, 17.15], [4.28, 0.0, 17.26], [1.43, 0.0, 17.26], [2.85, 4.43, 17.36], [2.85, 1.27, 17.36], [5.7, 2.85, 18.26], [1.58, 0.0, 19.16], [4.12, 0.0, 19.16], [2.85, 1.43, 19.27], [2.85, 4.28, 19.27], [4.12, 2.85, 19.38], [1.58, 2.85, 19.38], [0.02, 11.38, 20.34], [2.85, 4.14, 21.18], [2.89, 1.57, 21.21], [1.43, 2.89, 21.3], [4.29, 2.85, 21.28], [0.08, 1.59, 21.42], [5.68, 4.12, 21.39], [3.15, 0.02, 22.42], [4.41, 2.81, 23.21], [1.25, 3.02, 23.2], [5.56, 4.29, 23.37], [0.1, 1.51, 23.36], [2.03, 0.68, 23.9], [4.91, 11.33, 23.33], [2.81, 2.45, 24.2], [5.66, 4.37, 25.27], [1.21, 0.1, 25.39], [0.05, 1.48, 25.24], [1.28, 8.9, 6.77], [5.66, 9.64, 7.4], [4.09, 10.27, 7.31], [2.75, 8.8, 7.94], [5.61, 6.82, 9.01], [0.09, 10.07, 9.14], [4.18, 5.61, 9.05], [1.35, 5.75, 9.37], [2.71, 10.14, 9.39], [2.79, 6.97, 9.12], [0.01, 8.4, 10.18], [1.56, 5.78, 11.18], [4.09, 5.71, 11.06], [2.87, 7.15, 11.2], [2.83, 9.98, 11.22], [4.12, 8.55, 11.3], [1.57, 8.54, 11.33], [5.64, 5.7, 12.23], [2.85, 9.82, 13.12], [2.85, 7.28, 13.12], [1.43, 8.55, 13.22], [4.28, 8.55, 13.22], [0.0, 7.28, 13.33], [5.7, 9.82, 13.33], [2.85, 5.7, 14.23], [4.43, 8.55, 15.13], [1.27, 8.55, 15.13], [0.0, 9.98, 15.24], [0.0, 7.13, 15.24], [1.27, 5.7, 15.35], [4.43, 5.7, 15.35], [2.85, 8.55, 16.25], [5.7, 6.97, 17.15], [5.7, 10.13, 17.15], [4.28, 5.7, 17.26], [1.43, 5.7, 17.26], [2.85, 10.13, 17.36], [2.85, 6.97, 17.36], [5.7, 8.55, 18.26], [1.58, 5.7, 19.16], [4.12, 5.7, 19.16], [2.85, 7.13, 19.27], [2.85, 9.98, 19.27], [4.12, 8.55, 19.38], [1.58, 8.55, 19.38], [5.68, 5.64, 20.24], [2.85, 9.83, 21.23], [2.83, 7.26, 21.15], [1.41, 8.51, 21.25], [4.24, 8.54, 21.27], [5.63, 7.24, 21.28], [0.02, 9.75, 21.42], [2.79, 5.7, 22.34], [4.35, 8.46, 23.29], [1.23, 8.29, 23.08], [5.7, 9.73, 23.41], [5.59, 7.01, 23.08], [1.2, 5.72, 23.55], [4.42, 5.7, 23.31], [2.56, 8.54, 24.52], [1.03, 9.87, 24.88], [1.39, 5.49, 25.33], [2.14, 7.0, 25.77], [0.65, 3.62, 50.38], [2.45, 5.05, 50.86], [3.53, 0.65, 49.67], [4.61, 2.83, 49.01], [3.2, 4.65, 48.79], [1.66, 0.67, 48.04], [0.44, 2.47, 47.35], [1.87, 4.18, 46.97], [3.18, 0.32, 46.06], [4.94, 2.06, 45.46], [3.2, 3.8, 44.88], [1.85, 11.34, 43.97], [0.42, 1.64, 43.56], [1.68, 3.4, 42.91], [0.42, 5.17, 42.26], [4.7, 1.17, 41.84], [3.2, 3.01, 40.94], [4.94, 4.75, 40.35], [0.35, 0.79, 39.76], [1.85, 2.63, 38.86], [0.42, 4.33, 38.45], [4.53, 0.39, 37.79], [3.27, 2.16, 37.14], [4.7, 3.86, 36.73], [0.35, 11.4, 35.83], [2.09, 1.74, 35.24], [0.35, 3.48, 34.65], [4.7, 11.02, 33.74], [3.27, 1.32, 33.33], [4.53, 3.09, 32.68], [3.27, 4.85, 32.03], [1.9, 0.83, 31.58], [0.27, 2.58, 30.69], [2.16, 4.32, 30.1], [3.25, 0.64, 29.35], [4.95, 2.48, 28.39], [3.6, 4.25, 28.37], [1.55, 0.19, 27.59], [0.23, 2.9, 26.39], [2.46, 3.68, 26.36], [3.5, 9.32, 50.38], [5.3, 10.75, 50.86], [0.68, 6.35, 49.67], [1.76, 8.53, 49.01], [0.35, 10.35, 48.79], [4.51, 6.38, 48.04], [3.29, 8.17, 47.35], [4.72, 9.88, 46.97], [0.33, 6.02, 46.06], [2.09, 7.76, 45.46], [0.35, 9.5, 44.88], [4.7, 5.64, 43.97], [3.27, 7.34, 43.56], [4.53, 9.1, 42.91], [3.27, 10.87, 42.26], [1.85, 6.87, 41.84], [0.35, 8.71, 40.94], [2.09, 10.45, 40.35], [3.2, 6.49, 39.76], [4.7, 8.33, 38.86], [3.27, 10.03, 38.45], [1.68, 6.1, 37.79], [0.42, 7.86, 37.14], [1.85, 9.56, 36.73], [3.2, 5.7, 35.83], [4.94, 7.44, 35.24], [3.2, 9.18, 34.65], [1.85, 5.32, 33.74], [0.42, 7.02, 33.33], [1.68, 8.79, 32.68], [0.42, 10.55, 32.03], [4.62, 6.63, 31.68], [3.25, 8.59, 30.7], [4.92, 10.32, 30.11], [0.44, 6.07, 29.82], [1.62, 8.1, 28.87], [0.26, 9.79, 28.11], [4.68, 6.06, 27.73], [3.11, 7.59, 27.29], [4.26, 9.39, 26.59]], "largest_force_eV_per_A": 0.046}, "notes_on_the_results": {"warnings": ["MgAl₂O₄'s bare levels, and so the dipole, are those of its partly filled plane, and may be far from a real surface's. So may the line-up, where the crystals hardly bond.", "The joined cell has rearranged, moving an atom of O in MgAl₂O₄ by 2.8 Å, and another search could end elsewhere.", "Alone, the slab of MgAl₂O₄ has rearranged, moving an atom of O by 2.8 Å. Its bare levels are that slab's, and the work is measured against it.", "The method joins the film to the table's slab again only where under 0.5 J/m² of work is left, so this joined cell is the search's own, and may not be the lowest. A lower one would have a higher work, and could have another line-up and dipole.", "The comparison with measurements had each search's own bare slabs and joined cell, so it doesn't test a work that is found this way."], "why_null": "Values of valence_offset_eV, conduction_offset_eV, work_of_separation_J_per_m2, shortest_distance_across_A, interface_dipole_eV, alignment, other_endings and bonding that aren't known to be sound are left out."}, "run_times": ["structure search with the learned potential PET-MAD and D3 (206 atoms): 1,017 s on 16 vCPUs (AMD EPYC).", "r²SCAN+rVV10 potentials and edges of a bulk crystal in our DFT code, 2 runs (8 to 14 atoms): 4 to 6 s each on 16 vCPUs (AMD EPYC).", "HSE06 band edges of a bulk crystal in our DFT code, 2 runs (8 to 14 atoms): 11 s each on 16 vCPUs (AMD EPYC, Intel Xeon).", "r²SCAN+rVV10 relaxation of a slab in our DFT code, 5 runs (80 to 206 atoms): 93 to 619 s each on 16 vCPUs (AMD EPYC, Intel Xeon).", "r²SCAN+rVV10 single point of a slab in our DFT code, 5 runs (80 to 206 atoms): 33 to 307 s each on 16 vCPUs (AMD EPYC, Intel Xeon).", "r²SCAN+rVV10 single point of the table's slab in our DFT code (126 atoms): 47 s on 16 vCPUs (Intel Xeon).", "HSE06 band edges of MgAl₂O₄, at listed points and over the zone, in our DFT code (14 atoms): 17 s on 16 vCPUs (AMD EPYC).", "HSE06 band edges of AgGaS₂, at listed points and over the zone, in our DFT code (8 atoms): 19 s on 16 vCPUs (Intel Xeon)."]}